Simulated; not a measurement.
{"material": "I4₁/amd WB(001) on R-3m LiRhO₂(0001)", "family": "metals on semiconductors and insulators", "design": {"substrate": "LiRhO2", "film": "WB", "fit": 1}, "method": "One abrupt interface between two stoichiometric slabs in vacuum, at 0 K, with the film strained to the substrate. Indices are on the axes of each space group's standard setting. Each crystal was relaxed beforehand in r²SCAN+rVV10 in VASP. The learned potential PET-MAD ranked its faces and endings, and with D3 chose the arrangement, and but for magnetic metals and some other magnets set the film's thinning and inner displacements and each slab's far face, which DFT holds as they are. r²SCAN+rVV10 in our DFT code (PAW, 480 eV, dipole correction) relaxed up to 6 Å on each side of the interface, and the same atoms of each slab alone, for up to three pairs of endings. The values are those of the pair with the highest work of separation less the cost of its two cuts, which is the potential's less what the bare slabs gain in DFT. Band edges are those of the unstrained bulk crystals in HSE06, plus any spin–orbit shift from r²SCAN in VASP, lined up by the atoms' potentials in each slab's middle, and followed to the interface along any field there.", "check_against_measurements": {"summary": "The barriers were compared with published measurements on 249 pairs, whatever face was measured and with a pair's two barriers related by its measured gap, and were 0.45 eV off for electrons and 0.53 for holes (root mean square), with the largest misses on wide gaps. Their differences between two substrates under one metal beat predicting none, though for electrons only narrowly without the gaps of over 5 eV, but those between two metals on one substrate didn't: they were 0.44 eV off against 0.38, though 70% of those measured at 0.2 eV or more had the right sign. The works were compared with those of 62 pairs, mostly from liquid drops on ceramics or glass and then raised by 28% (the median by which the solid metals' calculated surface energies exceed their liquids' measured surface tensions), and were 0.76 J/m² too high on average, most of all on nitrides, SiC and diamond, and their differences were worse than predicting none (1.04 against 0.54 J/m²). The dipole is unchecked. Where two metals' barriers were calculated to differ by 0.65 eV or more, the measured difference was typically a third of that, so a ranking of metals is the calculation's, and may not hold in real contacts. The 25 electron barriers that were calculated at 0.6 eV or less, with 1.5 eV or more for holes, were 0.5 eV too low on average. About a fifth of the library was added after this comparison: most of its magnets, ordered alloys and semimetals, every crystal of over 24 atoms, and those with Pr, Nd or a noble gas. Eleven electron barriers with those metals, seven of them Cr's, were then 0.77 eV off, or 0.43 without Cr on BN, which was 2.2 eV too low. Three more were stopped unfinished.", "properties": {"electron barrier": {"bar": "missed, with an error in a change of substrate of 0.63 eV, against a bar of 0.40 and 1.31 for predicting no change", "least_change_taken_as_resolved": "0.65 eV"}, "hole barrier": {"bar": "missed, with an error in a change of substrate of 0.80 eV, against a bar of 0.40 and 1.71 for predicting no change", "least_change_taken_as_resolved": "0.8 eV"}}, "failed": {"a barrier's change between two metals on one substrate": "an error of 0.44 eV, against a bar of 0.40 and 0.38 for predicting no change", "work of separation": "an error in a change of 1.04 J/m², against a bar of 0.45 and 0.54 for predicting no change"}}, "known_limit": "Against measurements of liquid metals on crystals with a gap, this method's works of separation did worse than predicting no change. They are those of ideal, clean faces, and can be many times the measured ones, above all on diamond, SiC and nitrides. Our DFT code often warns that a k-mesh, which is shifted off Γ, lacks the crystal's symmetry. For 107 bulk crystals with that warning, the HSE06 gaps were within 0.1 eV of VASP's. Its effect on the slabs is untested.", "warnings": ["Nothing tests how far the two crystals would react in time, or whether this interface could be grown. Other faces, endings or oxygen contents can give very different values."], "caution": "Some of these results are doubtful; see the notes after them.", "substrate": {"formula": "LiRhO2", "space_group": "R-3m", "lattice_lengths_A": [3.034, 3.034, 13.973], "face": "(0001)", "cells_in_the_ending": 2, "outer_planes_before_relaxing": "Li, O₂ at 1.2 Å, Rh₂ at 2.3 Å", "on_the_relaxed_bare_face": "each element's outermost atom lies at a depth of 0.0 Å for Li, 0.8 Å for O and 1.9 Å for Rh", "hse06_gap_eV": 3.38, "r2scan_rvv10_gap_without_spin_orbit_coupling_eV": 1.85, "spin_orbit_coupling_included": true, "bare_ionisation_energy_eV": 3.81, "bare_electron_affinity_eV": 0.43}, "film": {"formula": "WB", "space_group": "I4_1/amd", "lattice_lengths_A": [3.123, 3.123, 16.836], "face": "(001)", "cells_in_the_ending": 1, "outer_planes_before_relaxing": "B, W at 0.7 Å, W at 2.5 Å", "on_the_relaxed_bare_face": "each element's outermost atom lies at a depth of 0.0 Å for B and 0.5 Å for W", "note": "The lattice lengths are the unstrained crystal's, and the bare levels the strained film's.", "bare_work_function_eV": 4.68}, "fit": "5 cells of WB(001) on 6 of LiRhO₂(0001), with [010] along [1-210], in 47.8 Å² and 156 atoms; the film is strained by +1.0% and −2.9% in the plane and +0.9% along its normal", "values": {"electron_barrier_eV": 2.22, "hole_barrier_eV": 1.16, "work_of_separation_J_per_m2": 0.75, "shortest_distance_across_A": 2.33, "interface_dipole_eV": 2.03}, "standard_errors": {}, "definitions": {"electron_barrier_eV": "The substrate's conduction edge less the Fermi level.", "hole_barrier_eV": "The Fermi level less the substrate's valence edge.", "work_of_separation_J_per_m2": "The energy to part the interface into two relaxed slabs, with the film still strained.", "shortest_distance_across_A": "The shortest distance between an atom of the substrate and one of the film.", "interface_dipole_eV": "How far joining raises the film's levels against the substrate's, from where a common vacuum level puts them."}, "search": ["the learned potential PET-MAD, with D3's dispersion, relaxed 32 placings, and has a work of separation of 0.95 J/m² for this one", "LiRhO₂(0001) is made neutral by a partly filled outer plane, and ends, before relaxing and in 2 cells of its face, in Li, O₂ at 1.2 Å, Rh₂ at 2.3 Å", "WB ends, before relaxing and in one cell of its face, in B, W at 0.7 Å, W at 2.5 Å"], "other_endings": [], "bonding": "shortest distance across 2.33 Å (B–Li, the film's atom first); contacts within 1.17 times their covalent radii and 0.7 Å of both atoms' shortest: B–Li 4.2 per nm² at 2.33–2.36 Å, W–Li 4.2 per nm² at 3.12 Å", "structure": {"cell_A": [[3.034, 0.0, 0.0], [0.0, 15.767, 0.0], [0.0, 0.0, 44.8]], "symbols": "Li O O Rh Rh O O Li Li O O Rh Rh O O Li Li O O Rh Rh O O Li Li O O Rh Rh O O Li Li O O Rh Rh O O Li Li O O Rh Rh O O Li Li O O Rh Rh O O Li Li O O Rh Rh O O Li Li O O Rh Rh O O Li Li O O Rh Rh O O Li Li O O Rh Rh O O Li Li O O Rh Rh O O Li B W W B B W W B B W W B B W W B B W W B B W W B B W W B B W W B B W W B B W W B B W W B B W W B B W W B B W W B B W W B", "substrate_atoms": 96, "positions_from_the_learned_potential_A": [[0.0, 3.55, 6.68], [1.52, 2.68, 7.45], [3.03, 5.22, 7.52], [3.03, 1.75, 8.54], [1.52, 4.39, 8.61], [1.51, 0.91, 9.65], [3.03, 3.47, 9.68], [1.52, 2.63, 10.89], [0.01, 5.25, 10.91], [0.0, 1.75, 12.13], [1.52, 4.38, 12.13], [1.52, 0.88, 13.21], [0.0, 3.5, 13.21], [0.0, 5.26, 14.3], [1.52, 2.63, 14.3], [0.0, 1.75, 15.54], [1.52, 4.38, 15.54], [1.52, 0.88, 16.78], [0.0, 3.5, 16.78], [0.0, 5.26, 17.87], [1.52, 2.63, 17.87], [1.52, 4.38, 18.95], [0.0, 1.75, 18.95], [1.51, 0.89, 20.21], [3.03, 3.51, 20.23], [0.0, 5.22, 21.43], [1.52, 2.67, 21.39], [1.52, 4.39, 22.55], [0.0, 1.75, 22.47], [0.0, 3.45, 23.6], [1.52, 0.92, 23.52], [1.52, 2.56, 24.63], [0.0, 8.81, 6.68], [1.52, 7.93, 7.45], [3.03, 10.48, 7.52], [3.03, 7.0, 8.54], [1.52, 9.65, 8.61], [1.51, 6.17, 9.65], [3.03, 8.73, 9.68], [1.52, 7.89, 10.89], [0.01, 10.51, 10.91], [0.0, 7.01, 12.13], [1.52, 9.64, 12.13], [1.52, 6.13, 13.21], [0.0, 8.76, 13.21], [0.0, 10.51, 14.3], [1.52, 7.88, 14.3], [0.0, 7.01, 15.54], [1.52, 9.64, 15.54], [1.52, 6.13, 16.78], [0.0, 8.76, 16.78], [0.0, 10.51, 17.87], [1.52, 7.88, 17.87], [1.52, 9.64, 18.95], [0.0, 7.01, 18.95], [1.5, 6.15, 20.21], [3.03, 8.77, 20.23], [3.03, 10.48, 21.42], [1.52, 7.92, 21.39], [1.52, 9.64, 22.54], [3.03, 7.01, 22.47], [3.03, 8.71, 23.58], [1.51, 6.18, 23.52], [1.51, 7.85, 24.62], [0.0, 14.06, 6.68], [1.52, 13.19, 7.45], [3.03, 15.73, 7.52], [3.03, 12.26, 8.54], [1.52, 14.9, 8.61], [1.51, 11.42, 9.65], [3.03, 13.98, 9.68], [1.52, 13.14, 10.89], [0.01, 15.76, 10.91], [0.0, 12.26, 12.13], [1.52, 14.89, 12.13], [1.52, 11.39, 13.21], [0.0, 14.01, 13.21], [0.0, 15.77, 14.3], [1.52, 13.14, 14.3], [0.0, 12.26, 15.54], [1.52, 14.89, 15.54], [1.52, 11.39, 16.78], [0.0, 14.01, 16.78], [0.0, 15.77, 17.87], [1.52, 13.14, 17.87], [1.52, 14.89, 18.95], [0.0, 12.26, 18.95], [1.51, 11.4, 20.21], [0.0, 14.02, 20.23], [0.0, 15.74, 21.42], [1.52, 13.17, 21.39], [1.52, 14.89, 22.54], [3.03, 12.26, 22.47], [3.03, 13.96, 23.58], [1.51, 11.43, 23.53], [1.51, 13.1, 24.65], [1.52, 14.51, 38.12], [3.03, 0.32, 37.63], [1.52, 14.51, 35.8], [3.03, 0.32, 35.15], [1.52, 0.32, 34.07], [3.03, 1.9, 33.36], [1.52, 0.32, 31.57], [3.03, 14.51, 30.88], [3.03, 0.32, 29.79], [1.52, 1.91, 29.15], [3.03, 0.31, 27.31], [1.51, 1.89, 26.84], [1.52, 11.36, 38.12], [3.03, 12.93, 37.63], [1.52, 11.36, 35.8], [3.03, 12.93, 35.15], [1.52, 12.93, 34.07], [3.03, 14.51, 33.36], [1.52, 12.93, 31.58], [3.03, 11.36, 30.87], [3.03, 12.93, 29.81], [1.52, 14.51, 29.14], [3.03, 12.94, 27.32], [1.51, 14.51, 26.81], [1.52, 8.2, 38.12], [3.03, 9.78, 37.63], [1.52, 8.2, 35.8], [3.03, 9.78, 35.15], [1.52, 9.78, 34.07], [3.03, 11.36, 33.36], [1.52, 9.78, 31.57], [3.03, 8.21, 30.88], [3.03, 9.78, 29.79], [1.52, 11.36, 29.14], [3.03, 9.79, 27.29], [1.51, 11.37, 26.79], [1.52, 5.05, 38.12], [3.03, 6.63, 37.63], [1.52, 5.05, 35.8], [3.03, 6.63, 35.15], [1.52, 6.63, 34.07], [3.03, 8.2, 33.36], [1.52, 6.62, 31.58], [3.03, 5.05, 30.88], [3.03, 6.63, 29.8], [1.52, 8.2, 29.15], [3.03, 6.62, 27.31], [1.51, 8.21, 26.86], [1.52, 1.9, 38.12], [3.03, 3.47, 37.63], [1.52, 1.9, 35.8], [3.03, 3.47, 35.15], [1.52, 3.47, 34.07], [3.03, 5.05, 33.36], [1.52, 3.47, 31.58], [3.03, 1.9, 30.88], [3.03, 3.48, 29.8], [1.52, 5.05, 29.14], [3.03, 3.48, 27.29], [1.51, 5.05, 26.8]], "relaxed_positions_A": [[0.0, 3.55, 6.68], [1.52, 2.68, 7.45], [3.03, 5.22, 7.52], [3.03, 1.75, 8.54], [1.52, 4.39, 8.61], [1.51, 0.91, 9.65], [3.03, 3.47, 9.68], [1.52, 2.63, 10.89], [0.01, 5.25, 10.91], [0.0, 1.75, 12.13], [1.52, 4.38, 12.13], [1.52, 0.88, 13.21], [0.0, 3.5, 13.21], [0.0, 5.26, 14.3], [1.52, 2.63, 14.3], [0.0, 1.75, 15.54], [1.52, 4.38, 15.54], [1.52, 0.88, 16.78], [0.0, 3.5, 16.78], [0.0, 5.26, 17.87], [1.52, 2.63, 17.87], [1.52, 4.38, 18.95], [0.0, 1.75, 18.95], [1.52, 0.88, 20.21], [3.03, 3.5, 20.23], [-0.0, 5.22, 21.49], [1.52, 2.66, 21.47], [1.52, 4.39, 22.6], [-0.0, 1.74, 22.54], [-0.0, 3.46, 23.66], [1.52, 0.89, 23.58], [1.52, 2.58, 24.58], [0.0, 8.81, 6.68], [1.52, 7.93, 7.45], [3.03, 10.48, 7.52], [3.03, 7.0, 8.54], [1.52, 9.65, 8.61], [1.51, 6.17, 9.65], [3.03, 8.73, 9.68], [1.52, 7.89, 10.89], [0.01, 10.51, 10.91], [0.0, 7.01, 12.13], [1.52, 9.64, 12.13], [1.52, 6.13, 13.21], [0.0, 8.76, 13.21], [0.0, 10.51, 14.3], [1.52, 7.88, 14.3], [0.0, 7.01, 15.54], [1.52, 9.64, 15.54], [1.52, 6.13, 16.78], [0.0, 8.76, 16.78], [0.0, 10.51, 17.87], [1.52, 7.88, 17.87], [1.52, 9.64, 18.95], [0.0, 7.01, 18.95], [1.51, 6.14, 20.2], [3.03, 8.76, 20.21], [3.03, 10.48, 21.44], [1.52, 7.9, 21.43], [1.52, 9.64, 22.54], [3.03, 7.0, 22.52], [3.03, 8.73, 23.6], [1.52, 6.18, 23.57], [1.52, 7.89, 24.55], [0.0, 14.06, 6.68], [1.52, 13.19, 7.45], [3.03, 15.73, 7.52], [3.03, 12.26, 8.54], [1.52, 14.9, 8.61], [1.51, 11.42, 9.65], [3.03, 13.98, 9.68], [1.52, 13.14, 10.89], [0.01, 15.76, 10.91], [0.0, 12.26, 12.13], [1.52, 14.89, 12.13], [1.52, 11.39, 13.21], [0.0, 14.01, 13.21], [0.0, 15.77, 14.3], [1.52, 13.14, 14.3], [0.0, 12.26, 15.54], [1.52, 14.89, 15.54], [1.52, 11.39, 16.78], [0.0, 14.01, 16.78], [0.0, 15.77, 17.87], [1.52, 13.14, 17.87], [1.52, 14.89, 18.95], [0.0, 12.26, 18.95], [1.51, 11.39, 20.19], [-0.0, 14.02, 20.22], [-0.0, 15.75, 21.48], [1.52, 13.17, 21.43], [1.52, 14.89, 22.57], [3.03, 12.25, 22.49], [3.03, 13.95, 23.61], [1.52, 11.42, 23.53], [1.52, 13.09, 24.57], [1.52, 14.51, 38.1], [3.03, 0.32, 37.61], [1.52, 14.51, 35.77], [3.03, 0.32, 35.13], [1.52, 0.32, 34.05], [3.03, 1.9, 33.34], [1.52, 0.32, 31.56], [3.03, 14.51, 30.85], [3.03, 0.33, 29.79], [1.52, 1.89, 29.11], [3.03, 0.32, 27.27], [1.52, 1.9, 26.84], [1.52, 11.36, 38.1], [3.03, 12.94, 37.61], [1.52, 11.36, 35.77], [3.03, 12.94, 35.13], [1.52, 12.94, 34.05], [3.03, 14.51, 33.34], [1.52, 12.93, 31.55], [3.03, 11.36, 30.85], [3.03, 12.94, 29.77], [1.52, 14.53, 29.11], [3.03, 12.94, 27.29], [1.52, 14.51, 26.82], [1.52, 8.21, 38.1], [3.03, 9.78, 37.61], [1.52, 8.2, 35.77], [3.03, 9.78, 35.13], [1.52, 9.78, 34.05], [3.03, 11.36, 33.34], [1.52, 9.78, 31.56], [3.03, 8.21, 30.86], [3.03, 9.78, 29.79], [1.52, 11.35, 29.11], [3.03, 9.79, 27.26], [1.52, 11.37, 26.79], [1.52, 5.05, 38.1], [3.03, 6.63, 37.61], [1.52, 5.05, 35.77], [3.03, 6.63, 35.13], [1.52, 6.63, 34.05], [3.03, 8.21, 33.34], [1.52, 6.63, 31.55], [3.03, 5.05, 30.85], [3.03, 6.63, 29.78], [1.52, 8.21, 29.12], [3.03, 6.62, 27.28], [1.52, 8.2, 26.86], [1.52, 1.9, 38.1], [3.03, 3.48, 37.61], [1.52, 1.9, 35.77], [3.03, 3.48, 35.13], [1.52, 3.48, 34.05], [3.03, 5.05, 33.34], [1.52, 3.48, 31.55], [3.03, 1.9, 30.85], [3.03, 3.47, 29.78], [1.52, 5.05, 29.11], [3.03, 3.48, 27.26], [1.52, 5.05, 26.8]], "largest_force_eV_per_A": 0.035}, "notes_on_the_results": {"warnings": ["LiRhO₂'s bare levels, and so the dipole, are those of its partly filled plane, and may be far from a real surface's. So may the line-up, where the crystals hardly bond."]}, "run_times": ["structure search with the learned potential PET-MAD and D3 (156 atoms): 238 s on 16 vCPUs (AMD EPYC).", "r²SCAN+rVV10 potentials and edges of a bulk crystal in our DFT code (4 atoms): 7 s on 16 vCPUs (AMD EPYC).", "HSE06 band edges of a bulk crystal in our DFT code (4 atoms): 5 s on 16 vCPUs (AMD EPYC).", "r²SCAN+rVV10 relaxation of a slab in our DFT code, 3 runs (60 to 156 atoms): 137 to 759 s each on 16 vCPUs (Intel Xeon).", "r²SCAN+rVV10 single point of a slab in our DFT code, 3 runs (60 to 156 atoms): 41 to 400 s each on 16 vCPUs (AMD EPYC, Intel Xeon)."]}